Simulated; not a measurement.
{"material": "Fm-3m ScAs(100) on P-62m CaP(10-10)", "family": "metals on semiconductors and insulators", "design": {"substrate": "CaP", "film": "ScAs", "fit": 1}, "method": "One abrupt interface between two stoichiometric slabs in vacuum, at 0 K, with the film strained to the substrate. Indices are on the axes of each space group's standard setting. Each crystal was relaxed beforehand in r²SCAN+rVV10 in VASP. The learned potential PET-MAD ranked its faces and endings, and with D3 chose the arrangement, and but for magnetic metals and some other magnets set the film's thinning and inner displacements and each slab's far face, which DFT holds as they are. r²SCAN+rVV10 in our DFT code (PAW, 480 eV, dipole correction) relaxed up to 6 Å on each side of the interface, and the same atoms of each slab alone, for up to three pairs of endings. The values are those of the pair with the highest work of separation less the cost of its two cuts, which is the potential's less what the bare slabs gain in DFT. Band edges are those of the unstrained bulk crystals in HSE06, plus any spin–orbit shift from r²SCAN in VASP, lined up by the atoms' potentials in each slab's middle, and followed to the interface along any field there.", "check_against_measurements": {"summary": "The barriers were compared with published measurements on 249 pairs, whatever face was measured and with a pair's two barriers related by its measured gap, and were 0.45 eV off for electrons and 0.53 for holes (root mean square), with the largest misses on wide gaps. Their differences between two substrates under one metal beat predicting none, though for electrons only narrowly without the gaps of over 5 eV, but those between two metals on one substrate didn't: they were 0.44 eV off against 0.38, though 70% of those measured at 0.2 eV or more had the right sign. The works were compared with those of 62 pairs, mostly from liquid drops on ceramics or glass and then raised by 28% (the median by which the solid metals' calculated surface energies exceed their liquids' measured surface tensions), and were 0.76 J/m² too high on average, most of all on nitrides, SiC and diamond, and their differences were worse than predicting none (1.04 against 0.54 J/m²). The dipole is unchecked. Where two metals' barriers were calculated to differ by 0.65 eV or more, the measured difference was typically a third of that, so a ranking of metals is the calculation's, and may not hold in real contacts. The 25 electron barriers that were calculated at 0.6 eV or less, with 1.5 eV or more for holes, were 0.5 eV too low on average. About a fifth of the library was added after this comparison: most of its magnets, ordered alloys and semimetals, every crystal of over 24 atoms, and those with Pr, Nd or a noble gas. Eleven electron barriers with those metals, seven of them Cr's, were then 0.77 eV off, or 0.43 without Cr on BN, which was 2.2 eV too low. Three more were stopped unfinished.", "properties": {"electron barrier": {"bar": "missed, with an error in a change of substrate of 0.63 eV, against a bar of 0.40 and 1.31 for predicting no change", "least_change_taken_as_resolved": "0.65 eV"}, "hole barrier": {"bar": "missed, with an error in a change of substrate of 0.80 eV, against a bar of 0.40 and 1.71 for predicting no change", "least_change_taken_as_resolved": "0.8 eV"}}, "failed": {"a barrier's change between two metals on one substrate": "an error of 0.44 eV, against a bar of 0.40 and 0.38 for predicting no change", "work of separation": "an error in a change of 1.04 J/m², against a bar of 0.45 and 0.54 for predicting no change"}}, "known_limit": "Against measurements of liquid metals on crystals with a gap, this method's works of separation did worse than predicting no change. They are those of ideal, clean faces, and can be many times the measured ones, above all on diamond, SiC and nitrides.", "warnings": ["Nothing tests how far the two crystals would react in time, or whether this interface could be grown. Other faces, endings or oxygen contents can give very different values."], "caution": "Some of these results are doubtful; see the notes after them.", "substrate": {"formula": "CaP", "space_group": "P-62m", "lattice_lengths_A": [7.626, 7.626, 5.704], "face": "(10-10)", "cells_in_the_ending": 1, "outer_planes_before_relaxing": "CaP₂, Ca at 0.3 Å, Ca₂P₂ at 2.4 Å", "on_the_relaxed_bare_face": "each element's outermost atom lies at a depth of 0.0 Å for Ca and 0.0 Å for P", "hse06_gap_eV": 1.03, "r2scan_rvv10_gap_without_spin_orbit_coupling_eV": 0.59, "spin_orbit_coupling_included": false, "bare_ionisation_energy_eV": 3.35, "bare_electron_affinity_eV": 2.32}, "film": {"formula": "ScAs", "space_group": "Fm-3m", "lattice_lengths_A": [5.47, 5.47, 5.47], "face": "(100)", "cells_in_the_ending": 1, "outer_planes_before_relaxing": "ScAs, ScAs at 2.7 Å", "on_the_relaxed_bare_face": "each element's outermost atom lies at a depth of 0.0 Å for As and 0.2 Å for Sc", "note": "The lattice lengths are the unstrained crystal's, and the bare levels the strained film's.", "bare_work_function_eV": 4.34}, "fit": "6 cells of ScAs(100) on 2 of CaP(10-10), with [011] along [1-210], in 87.0 Å² and 156 atoms; the film is strained by −1.4% and −1.7% in the plane and +0.9% along its normal", "values": {"electron_barrier_eV": 0.77, "hole_barrier_eV": 0.25, "work_of_separation_J_per_m2": 1.22, "shortest_distance_across_A": 2.68, "interface_dipole_eV": 1.25}, "standard_errors": {"electron_barrier_eV": 0.05, "hole_barrier_eV": 0.05, "interface_dipole_eV": 0.05}, "definitions": {"electron_barrier_eV": "The substrate's conduction edge less the Fermi level.", "hole_barrier_eV": "The Fermi level less the substrate's valence edge.", "work_of_separation_J_per_m2": "The energy to part the interface into two relaxed slabs, with the film still strained.", "shortest_distance_across_A": "The shortest distance between an atom of the substrate and one of the film.", "interface_dipole_eV": "How far joining raises the film's levels against the substrate's, from where a common vacuum level puts them.", "standard_errors": "Rough allowances for tied endings, a field in a slab, charge in r²SCAN's bands or a semimetal's gap on the k-mesh. They aren't statistical, and leave out the method's own error."}, "search": ["the learned potential PET-MAD, with D3's dispersion, relaxed 32 placings, and has a work of separation of 1.33 J/m² for this one", "CaP ends, before relaxing and in one cell of its face, in CaP₂, Ca at 0.3 Å, Ca₂P₂ at 2.4 Å", "ScAs ends, before relaxing and in one cell of its face, in ScAs, ScAs at 2.7 Å"], "other_endings": [], "bonding": "shortest distance across 2.68 Å (Sc–P, the film's atom first); contacts within 1.17 times their covalent radii and 0.7 Å of both atoms' shortest: Sc–P 4.6 per nm² at 2.68–2.94 Å, As–Ca 5.7 per nm² at 2.84–3.28 Å, Sc–Ca 4.6 per nm² at 3.34–3.62 Å", "structure": {"cell_A": [[0.0, 7.626, 0.0], [-11.408, 0.0, 0.0], [0.0, 0.0, 51.2]], "symbols": "Ca P P Ca Ca Ca P P Ca P P Ca Ca P P Ca Ca Ca P P Ca P P Ca Ca P P Ca Ca Ca P P Ca P P Ca Ca P P Ca Ca Ca P P Ca P P Ca Ca P P Ca Ca Ca P P Ca P P Ca Ca P P Ca Ca Ca P P Ca P P Ca Ca P P Ca Ca Ca P P Ca P P Ca Ca P P Ca Ca Ca P P Ca P P Ca Sc As Sc As Sc As Sc As Sc As Sc As Sc As Sc As Sc As Sc As Sc As Sc As Sc As Sc As Sc As Sc As Sc As Sc As Sc As Sc As Sc As Sc As Sc As Sc As Sc As Sc As Sc As Sc As Sc As Sc As", "substrate_atoms": 96, "positions_from_the_learned_potential_A": [[-2.85, 5.47, 6.58], [-1.11, 7.57, 6.62], [-4.6, 7.57, 6.62], [-5.7, 2.43, 6.86], [-5.71, 6.14, 8.82], [-2.85, 1.05, 8.75], [-1.73, 3.79, 8.7], [-3.98, 3.79, 8.7], [-5.7, 2.62, 10.81], [-1.15, 0.0, 10.96], [-4.56, 0.0, 10.96], [-2.85, 5.18, 11.12], [-2.85, 1.36, 13.01], [-1.15, 3.81, 13.17], [-4.56, 3.81, 13.17], [-5.7, 6.45, 13.33], [-5.7, 2.35, 15.37], [-2.85, 4.9, 15.37], [-1.73, 7.63, 15.37], [-3.97, 7.63, 15.37], [-5.7, 6.45, 17.4], [-1.15, 3.81, 17.57], [-4.56, 3.81, 17.57], [-2.85, 1.36, 17.73], [-2.85, 5.18, 19.61], [-1.15, 7.63, 19.77], [-4.56, 7.63, 19.77], [-5.7, 2.64, 19.94], [-5.7, 6.16, 21.97], [-2.85, 1.09, 21.97], [-1.73, 3.81, 21.97], [-3.97, 3.81, 21.97], [-5.7, 2.64, 24.01], [-1.15, 0.0, 24.17], [-4.56, 0.0, 24.17], [-2.85, 5.18, 24.33], [-2.85, 1.37, 26.19], [-1.14, 3.82, 26.31], [-4.57, 3.82, 26.31], [-5.72, 6.44, 26.53], [-5.66, 2.34, 28.48], [-2.85, 4.94, 28.42], [-1.72, 7.62, 28.56], [-3.98, 7.62, 28.56], [-5.61, 6.37, 30.63], [-1.3, 3.83, 30.56], [-4.41, 3.83, 30.55], [-2.86, 1.49, 30.76], [-8.56, 5.47, 6.58], [-6.82, 7.57, 6.62], [-10.3, 7.57, 6.62], [-11.41, 2.43, 6.86], [-0.0, 6.14, 8.82], [-8.56, 1.05, 8.75], [-7.43, 3.79, 8.7], [-9.68, 3.79, 8.7], [-11.41, 2.62, 10.81], [-6.85, 0.0, 10.96], [-10.26, 0.0, 10.96], [-8.56, 5.18, 11.12], [-8.56, 1.36, 13.01], [-6.85, 3.81, 13.17], [-10.26, 3.81, 13.17], [0.0, 6.45, 13.33], [0.0, 2.35, 15.37], [-8.56, 4.9, 15.37], [-7.44, 7.63, 15.37], [-9.67, 7.63, 15.37], [0.0, 6.45, 17.4], [-6.85, 3.81, 17.57], [-10.26, 3.81, 17.57], [-8.56, 1.36, 17.73], [-8.56, 5.18, 19.61], [-6.85, 7.63, 19.77], [-10.26, 7.63, 19.77], [0.0, 2.64, 19.94], [0.0, 6.16, 21.97], [-8.56, 1.09, 21.97], [-7.44, 3.81, 21.97], [-9.67, 3.81, 21.97], [0.0, 2.64, 24.01], [-6.85, 0.0, 24.17], [-10.26, 0.0, 24.17], [-8.56, 5.18, 24.33], [-8.55, 1.35, 26.24], [-6.87, 3.82, 26.36], [-10.24, 3.82, 26.36], [-11.39, 6.44, 26.53], [-0.04, 2.34, 28.49], [-8.56, 4.92, 28.63], [-7.42, 7.61, 28.64], [-9.69, 7.62, 28.64], [-0.08, 6.37, 30.64], [-6.66, 3.79, 30.7], [-10.45, 3.79, 30.7], [-8.55, 1.62, 30.77], [-2.82, 0.12, 44.42], [-0.92, 2.03, 44.62], [-0.92, 2.03, 41.79], [-2.82, 0.12, 41.77], [-2.82, 0.12, 39.03], [-0.92, 2.03, 39.03], [-0.94, 2.06, 36.26], [-2.82, 0.11, 36.39], [-2.83, 0.11, 33.84], [-0.95, 1.94, 33.41], [-10.43, 0.12, 44.42], [-8.52, 2.03, 44.62], [-8.52, 2.03, 41.79], [-10.43, 0.12, 41.77], [-10.43, 0.12, 39.03], [-8.53, 2.03, 39.03], [-8.53, 2.06, 36.31], [-10.43, 0.12, 36.37], [-10.44, 0.14, 33.81], [-8.53, 2.02, 33.59], [-6.63, 0.12, 44.42], [-4.72, 2.03, 44.62], [-4.72, 2.03, 41.79], [-6.62, 0.12, 41.77], [-6.62, 0.12, 39.03], [-4.72, 2.03, 39.03], [-4.71, 2.06, 36.26], [-6.62, 0.12, 36.37], [-6.62, 0.14, 33.8], [-4.69, 1.94, 33.42], [-2.82, 3.94, 44.42], [-0.92, 5.84, 44.62], [-0.92, 5.84, 41.79], [-2.82, 3.93, 41.77], [-2.82, 3.93, 39.03], [-0.92, 5.84, 39.03], [-0.93, 5.8, 36.28], [-2.82, 3.93, 36.17], [-2.82, 3.99, 32.99], [-0.93, 5.9, 33.48], [-10.43, 3.94, 44.42], [-8.52, 5.84, 44.62], [-8.52, 5.84, 41.79], [-10.43, 3.93, 41.77], [-10.43, 3.93, 39.03], [-8.53, 5.84, 39.03], [-8.53, 5.82, 36.25], [-10.43, 3.94, 36.21], [-10.46, 3.93, 33.33], [-8.53, 5.94, 33.3], [-6.63, 3.94, 44.42], [-4.72, 5.84, 44.62], [-4.72, 5.84, 41.79], [-6.62, 3.93, 41.77], [-6.62, 3.93, 39.03], [-4.72, 5.84, 39.03], [-4.72, 5.8, 36.28], [-6.62, 3.94, 36.21], [-6.6, 3.93, 33.32], [-4.72, 5.9, 33.47]], "relaxed_positions_A": [[-2.85, 5.47, 6.58], [-1.11, 7.57, 6.62], [-4.6, 7.57, 6.62], [-5.7, 2.43, 6.86], [-5.71, 6.14, 8.82], [-2.85, 1.05, 8.75], [-1.73, 3.79, 8.7], [-3.98, 3.79, 8.7], [-5.7, 2.62, 10.81], [-1.15, 0.0, 10.96], [-4.56, 0.0, 10.96], [-2.85, 5.18, 11.12], [-2.85, 1.36, 13.01], [-1.15, 3.81, 13.17], [-4.56, 3.81, 13.17], [-5.7, 6.45, 13.33], [-5.7, 2.35, 15.37], [-2.85, 4.9, 15.37], [-1.73, 7.63, 15.37], [-3.97, 7.63, 15.37], [-5.7, 6.45, 17.4], [-1.15, 3.81, 17.57], [-4.56, 3.81, 17.57], [-2.85, 1.36, 17.73], [-2.85, 5.18, 19.61], [-1.15, 7.63, 19.77], [-4.56, 7.63, 19.77], [-5.7, 2.64, 19.94], [-5.7, 6.16, 21.97], [-2.85, 1.09, 21.97], [-1.73, 3.81, 21.97], [-3.97, 3.81, 21.97], [-5.7, 2.64, 24.01], [-1.15, 0.0, 24.17], [-4.56, 0.0, 24.17], [-2.85, 5.18, 24.33], [-2.85, 1.37, 26.2], [-1.13, 3.82, 26.31], [-4.57, 3.82, 26.31], [-5.72, 6.44, 26.55], [-5.67, 2.34, 28.49], [-2.85, 4.94, 28.45], [-1.73, 7.62, 28.56], [-3.97, 7.62, 28.56], [-5.61, 6.36, 30.66], [-1.28, 3.83, 30.56], [-4.42, 3.83, 30.55], [-2.85, 1.52, 30.77], [-8.56, 5.47, 6.58], [-6.82, 7.57, 6.62], [-10.3, 7.57, 6.62], [-11.41, 2.43, 6.86], [-0.0, 6.14, 8.82], [-8.56, 1.05, 8.75], [-7.43, 3.79, 8.7], [-9.68, 3.79, 8.7], [-11.41, 2.62, 10.81], [-6.85, 0.0, 10.96], [-10.26, 0.0, 10.96], [-8.56, 5.18, 11.12], [-8.56, 1.36, 13.01], [-6.85, 3.81, 13.17], [-10.26, 3.81, 13.17], [0.0, 6.45, 13.33], [0.0, 2.35, 15.37], [-8.56, 4.9, 15.37], [-7.44, 7.63, 15.37], [-9.67, 7.63, 15.37], [0.0, 6.45, 17.4], [-6.85, 3.81, 17.57], [-10.26, 3.81, 17.57], [-8.56, 1.36, 17.73], [-8.56, 5.18, 19.61], [-6.85, 7.63, 19.77], [-10.26, 7.63, 19.77], [0.0, 2.64, 19.94], [0.0, 6.16, 21.97], [-8.56, 1.09, 21.97], [-7.44, 3.81, 21.97], [-9.67, 3.81, 21.97], [0.0, 2.64, 24.01], [-6.85, 0.0, 24.17], [-10.26, 0.0, 24.17], [-8.56, 5.18, 24.33], [-8.56, 1.36, 26.24], [-6.87, 3.82, 26.36], [-10.24, 3.82, 26.36], [-11.39, 6.44, 26.55], [-0.03, 2.34, 28.49], [-8.55, 4.91, 28.67], [-7.43, 7.62, 28.64], [-9.68, 7.62, 28.64], [-0.08, 6.36, 30.66], [-6.66, 3.78, 30.71], [-10.44, 3.78, 30.71], [-8.55, 1.62, 30.79], [-2.83, 0.13, 44.44], [-0.92, 2.03, 44.64], [-0.92, 2.04, 41.81], [-2.83, 0.13, 41.79], [-2.83, 0.13, 39.05], [-0.93, 2.03, 39.05], [-0.94, 2.06, 36.28], [-2.83, 0.12, 36.4], [-2.83, 0.11, 33.84], [-0.95, 1.95, 33.4], [-10.43, 0.13, 44.44], [-8.53, 2.03, 44.64], [-8.53, 2.04, 41.81], [-10.43, 0.13, 41.79], [-10.43, 0.13, 39.05], [-8.53, 2.03, 39.05], [-8.53, 2.06, 36.32], [-10.44, 0.13, 36.39], [-10.44, 0.14, 33.82], [-8.53, 2.01, 33.6], [-6.63, 0.13, 44.44], [-4.73, 2.03, 44.64], [-4.73, 2.04, 41.81], [-6.63, 0.13, 41.79], [-6.63, 0.13, 39.05], [-4.73, 2.03, 39.05], [-4.71, 2.06, 36.28], [-6.62, 0.13, 36.39], [-6.62, 0.14, 33.82], [-4.71, 1.96, 33.41], [-2.83, 3.94, 44.44], [-0.92, 5.85, 44.64], [-0.92, 5.85, 41.81], [-2.83, 3.94, 41.79], [-2.83, 3.94, 39.05], [-0.93, 5.85, 39.05], [-0.93, 5.81, 36.3], [-2.83, 3.94, 36.2], [-2.83, 3.99, 33.02], [-0.92, 5.9, 33.48], [-10.43, 3.94, 44.44], [-8.53, 5.85, 44.64], [-8.53, 5.85, 41.81], [-10.43, 3.94, 41.79], [-10.43, 3.94, 39.05], [-8.53, 5.85, 39.05], [-8.53, 5.83, 36.27], [-10.43, 3.94, 36.23], [-10.44, 3.93, 33.39], [-8.53, 5.95, 33.32], [-6.63, 3.94, 44.44], [-4.73, 5.85, 44.64], [-4.73, 5.85, 41.81], [-6.63, 3.94, 41.79], [-6.63, 3.94, 39.05], [-4.73, 5.85, 39.05], [-4.72, 5.81, 36.29], [-6.63, 3.94, 36.23], [-6.63, 3.93, 33.38], [-4.73, 5.9, 33.48]], "largest_force_eV_per_A": 0.045}, "notes_on_the_results": {"warnings": ["The slab of CaP carries a field, by which its levels are put 0.34 eV higher at the interface than in its middle. The values are less sure for that.", "Alone, the slab of CaP has states deep in its gap, as a face that isn't fully reconstructed does. Its bare levels, the dipole and the work may therefore be far from a real surface's, and so may the line-up where the crystals hardly bond.", "ScAs has few states at its Fermi level, which its faces, strain or doping can therefore move, and it's calculated without spin–orbit coupling."]}, "run_times": ["structure search with the learned potential PET-MAD and D3 (156 atoms): 167 s on 16 vCPUs (AMD EPYC).", "r²SCAN+rVV10 potentials and edges of a bulk crystal in our DFT code (12 atoms): 6 s on 16 vCPUs (AMD EPYC).", "HSE06 band edges of a bulk crystal in our DFT code (12 atoms): 13 s on 16 vCPUs (AMD EPYC).", "r²SCAN+rVV10 relaxation of a slab in our DFT code, 3 runs (60 to 156 atoms): 56 to 243 s each on 16 vCPUs (AMD EPYC).", "r²SCAN+rVV10 single point of a slab in our DFT code (156 atoms): 315 s on 60 vCPUs (Intel Xeon).", "r²SCAN+rVV10 single point of a slab in our DFT code, 2 runs (60 to 96 atoms): 148 to 311 s each on 16 vCPUs (Intel Xeon)."]}